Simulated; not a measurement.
{"formula": "Cs2CuAsO4", "space_group": "P2_1/m", "property": "orbital make-up of the electronic states", "method": {"name": "r²SCAN, with Löwdin's projections of the states", "program": "our DFT code", "known_error": "In our tests on 61 crystals, our DFT code and VASP agreed within 0.05 eV on a centre and 1 point on a share nine times in ten, but another choice of orbitals often changes a share by 10 to 60% of itself, and typically moves a centre by 0.1 eV, or by 0.3 for an early metal's d and 0.7 for a metal's p."}, "notes": ["Our DFT code projects the states on free atoms' orbitals, made orthogonal by Löwdin's method, and our own script averages over energy, so counts and shares are approximate.", "A shell's centre is the mean energy of the middle 80% of its filled states, over all its element's atoms, and its marks are the means around their 10% and 90% points. Its count includes its share of the bonds, so a formally empty shell has one too.", "What a shell has below the lowest energy that is counted, as in the 2s bands of N, O and F, is left out, so its count can be short.", "Energies are from the valence-band top, and states are counted down to −12 eV, or −17 for Cs 5p and As 4s. A shell may have gaps between its marks, so its centre is a mean and needn't be a level. Weight in a distant band can pull a mark far out, and the centre too.", "The shares of the highest filled and the lowest empty state are means over any states that are degenerate with them. Those within 0.3 eV can differ, since a flatter band nearby can outweigh that state.", "The empty d shell of Cs isn't projected on, so the other atoms' shares take in part of that weight.", "These states are calculated without spin–orbit coupling, which would split Cs 5p.", "The remaining notes are on the crystal's structure and ground state.", "r²SCAN puts Cu's and Ag's filled d levels too high, so such a compound's gap is typically 0.8 to 1.5 eV too narrow, and can close."], "caution": "Some of these results are doubtful; see the notes after them.", "values": {"filled_shells": {"Cs 5p": {"electrons_per_atom": 5.9, "centre_eV": -8.0, "lower_mark_eV": -8.4, "upper_mark_eV": -7.2}, "Cu 3d": {"electrons_per_atom": 9.6, "centre_eV": -1.21, "lower_mark_eV": -3.2, "upper_mark_eV": -0.5}, "As 4s": {"electrons_per_atom": 0.5, "centre_eV": -9.4, "lower_mark_eV": -9.6, "upper_mark_eV": -7.7}, "As 4p": {"electrons_per_atom": 1.2, "centre_eV": -5.66, "lower_mark_eV": -7.1, "upper_mark_eV": -3.5}, "O 2p": {"electrons_per_atom": 5.1, "centre_eV": -3.5, "lower_mark_eV": -6.8, "upper_mark_eV": -1.7}}, "shares_within_0.3_eV_of_the_valence_band_top_percent": {"Cu 3d": 69, "O 2p": 15, "the rest": 16}, "shares_within_0.3_eV_of_the_conduction_band_bottom_percent": {"O 2p": 15, "Cu 3d": 15, "As 4s": 5, "the rest": 65}, "shares_of_the_highest_filled_state_percent": {"Cu 3d": 71, "O 2p": 15, "the rest": 14}, "shares_of_the_lowest_empty_state_percent": {"Cu 3d": 16, "O 2p": 13, "As 4s": 4, "the rest": 67}}, "structure": {"cell": {"a": 6.471, "b": 6.252, "c": 8.51, "beta": 100.05}, "sites": [["Cs", "2e", 0.199, 0.25, 0.5217], ["Cs", "2e", 0.5579, 0.25, 0.1725], ["Cu", "2a", 0, 0, 0], ["As", "2e", 0.7545, 0.25, 0.7304], ["O", "2e", 0.5407, 0.25, 0.8165], ["O", "2e", 0.7015, 0.25, 0.5304], ["O", "4f", 0.0943, 0.5256, 0.2133]], "relaxed_in": "r²SCAN", "starting_structure": "a guess, made by putting other elements into another crystal's structure, and relaxing or resizing it with learned potentials"}, "ground_state": {"method": "r²SCAN", "program": "our DFT code", "energy_above_hull_meV_per_atom": 0, "magnetic_order": "none"}, "notes_on_the_results": {"notes": ["The highest energy at which Cs 5p holds most of the states is −7.52 eV, and the next band begins 0.90 eV above that.", "The rest of the states lies in shells that aren't named, such as most elements' outer s, or in no orbital, as between the atoms. At the conduction-band bottom it is so large that the named shells are a poor description. Most metals' empty p shells aren't projected on, so their neighbours' counts and shares take in part of that weight."]}, "run_times": {"this_property": ["Our DFT code, r²SCAN single point with density of states (16 atoms, 48 k-points, 567-point k-mesh for the density of states): 44 s on 16 vCPUs (Intel Xeon)."]}}